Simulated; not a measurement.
{"formula": "Ba9SrTi10O30", "space_group": "P4", "property": "the electronic and static permittivities, Born charges and optical vibrations at Γ", "method": {"name": "the dielectric response, starting from the crystal as relaxed in BLYP", "program": "our DFT code", "run_in": "BLYP", "as_run": ["Our DFT code calculated the response to a field and the vibrations at Γ by perturbation theory in BLYP, for the relaxed crystal."], "by_quantity": ["birefringence: BLYP, of the electrons alone, at long wavelengths; in size", "refractive index: BLYP, of the electrons alone, at long wavelengths"], "in_general": "Perturbation theory gives the electronic permittivity and, except in most magnets, the Born charges. Where it can't take the ground state's functional, another stands in. Harmonic vibrations give the ions' part. Against measurements, r²SCAN's electronic permittivity was typically 5% off (HSE06's 2%), at worst 31% high or 66% low, and the top frequency 3%. Across 120 crystals, r²SCAN's static permittivity was typically 4% off below 20, and 21% above. Our DFT code gives the electrons' response and force constants. A repeat uses VASP. Our own scripts take slopes where runs give only forces or Berry phases, impose symmetry and sum rules, find the modes, and apply Gonze and Lee's formulas.", "caveats": ["But for a few atoms, the crystal's cell is nearly 10 copies of a smaller one. The smaller cell's bands and phonon branches are folded into this one's zone, so a gap may be direct, or a state or mode lie at Γ, only by that folding.", "The real crystal has Ba and Sr at random. This is an ordered model of it, in a supercell of ten formula units."]}, "notes": ["Our DFT code calculated the response to a field and the vibrations at Γ by perturbation theory in BLYP, for the relaxed crystal.", "But for a few atoms, the crystal's cell is nearly 10 copies of a smaller one. The smaller cell's bands and phonon branches are folded into this one's zone, so a gap may be direct, or a state or mode lie at Γ, only by that folding."], "caution": "Some of these results are doubtful; see the notes after them.", "structure": {"cell": {"a": 8.827, "c": 9.256}, "sites": [["Ba", "1a", 0, 0, 0], ["Ba", "4d", 0.2003, 0.4009, -0.0071], ["Ba", "4d", 0.1987, 0.3995, 0.498], ["Sr", "1a", 0, 0, 0.4688], ["Ti", "1b", 0.5, 0.5, 0.2487], ["Ti", "1b", 0.5, 0.5, 0.7417], ["Ti", "4d", 0.1008, 0.6991, 0.2478], ["Ti", "4d", 0.0981, 0.7045, 0.7434], ["O", "1b", 0.5, 0.5, 0.0554], ["O", "1b", 0.5, 0.5, 0.5491], ["O", "2c", 0, 0.5, 0.2885], ["O", "2c", 0, 0.5, 0.7744], ["O", "4d", 0.0994, 0.1982, 0.2848], ["O", "4d", 0.0993, 0.2004, 0.7896], ["O", "4d", 0.1004, 0.6972, 0.0549], ["O", "4d", 0.0965, 0.7139, 0.5509], ["O", "4d", 0.2999, 0.6003, 0.2866], ["O", "4d", 0.3001, 0.6017, 0.779]], "relaxed_in": "BLYP", "starting_structure": "a guess, made by putting Sr on some of the Ba sites of a supercell of BaTiO3"}, "values": {"electronic_permittivity": 5.18, "static_permittivity": null, "refractive_index": 2.275, "birefringence": 0.236, "lowest_optical_vibration_at_Γ_in_cm⁻¹": -16, "highest_vibration_at_Γ_without_the_longitudinal_shift_in_cm⁻¹": 799, "highest_vibration_at_Γ_with_the_longitudinal_shift_in_cm⁻¹": 799}, "notes_on_the_results": {"notes": ["Electronic permittivity ε∞, with the ions held: 5.53 in the plane of a and b and 4.47 along c, with a mean of 5.18. Well below the gap and above the vibrations, the mean gives a refractive index of 2.275, and the birefringence is 0.236, with the lower index for a field along c.", "Born charges in e, as means over directions, with their range over an element's sites: Ba +2.75 to +2.77, Sr +2.58, Ti +5.49 to +5.62, O −3.03 to −2.22.", "The static permittivity is too unsure to count as a result. A polar vibration, at 16i cm⁻¹, is too near zero to tell whether the crystal would distort, since for such a vibration a real frequency under 23 cm⁻¹ can't be told from an imaginary one. From the electrons and the real vibrations alone, the static permittivity would be 315 in the plane of a and b and 16.5 along c, with a mean of 216.", "Optical vibrations at Γ, without the longitudinal shift, run from 16i to 799 cm⁻¹, and number 147. The lowest one's kinetic energy is 37% O, 32% Ti and 29% Ba, and the highest one's 73% O and 27% Ti. With the field that a long polar wave brings, the highest frequency in any direction is 799 cm⁻¹.", "By site, the lowest vibration's kinetic energy is 17% Ti4, 13% Ba3, 13% Ba2 and 11% O10."], "on_the_method": {"caveats": ["The static permittivity is too unsure to count as a result. A polar vibration, at 16i cm⁻¹, is too near zero to tell whether the crystal would distort, since for such a vibration a real frequency under 23 cm⁻¹ can't be told from an imaginary one."]}}, "run_times": {"this_calculation": ["Our DFT code, BLYP DFPT Γ-point phonons, permittivity and Born charges with their ground state (50 atoms, 3×3×3 k-mesh, 4×4×4 k-mesh for the field's response in a reduced basis): 55 min on 16 vCPUs (AMD EPYC)."]}}